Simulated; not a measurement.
{"series": "Wet etching by HF₂⁻, with 3 further water molecules: Si–GeH₃, with F or GeH₃ on the centre", "what_changes": "the number of GeH₃ groups on the centre", "about": "These values are gathered from the members' own records, and the series may have further members that aren't given here. A pair of members is compared in the methods that have both. The methods disagree on it if two put it in opposite orders, each by more than any stated margin, and it's otherwise too close to tell if one is within that margin. Signs are counted likewise. A percentage is null where the mean size is within the margin. Agreement between methods doesn't show that they're right.", "quantities": [{"quantity": "the free-energy barrier at 25 °C, in kJ/mol, as the largest rise from the separate reactants, their complex or an intermediate", "methods_and_checks": ["Each cluster is a free molecule, whose name gives the bond that breaks after a dash, or as atoms 1 and 2 of its SMILES, and one step's rate isn't a film's etch rate. The functionals' values are def2-TZVPD single points by PySCF 2.15.1, in SMD water unless another continuum is named, on B3LYP-D4's structures, which a learned potential proposed, and with B3LYP-D4's vibrations. Any CCSD(T) is Psi4 1.11's DLPNO, with MP2's correction to the basis limit and ωB97M-V's solvation. The separate reactants are the cluster alone, and the etchant with its waters, each at 1 mol/L but for water, which is pure. Every method's barrier is along the path whose top is the lowest found by ωB97M-V, though it may start from a minimum beside that path, and every method's highest free energy is on that same path, which needn't be the lowest by the other methods. These calculations missed their check against measurements. ωB97M-V's barriers are 13 kJ/mol (17%) off on average for molecules in water, and order 49 of 53 clearly different pairs rightly, but its differences are about as far off as the measured ones are large. Against films' etch rates it's 27 kJ/mol (30%) off for Si, Ge and their compounds, and 44 (54%) too low for metals' oxides. It orders only 24 of 35 clear pairs of films rightly, and wrongly makes nitride faster than silica in dilute HF, and Ge slower than Si in H₂O₂."], "members": [{"member": "SiF₃–GeH₃", "note": "Associative. Its record lists a doubt.", "ωB97M-V": 37.2, "PBE0-D3(BJ)": 44.7, "r²SCAN-D4": 35.8, "LC-ωPBE-D3(BJ)": 62.7}, {"member": "Si(GeH₃)F₂–GeH₃", "note": "Associative. Its record lists a doubt.", "ωB97M-V": 42.5, "PBE0-D3(BJ)": 52.4, "r²SCAN-D4": 36.7, "LC-ωPBE-D3(BJ)": 73.4}, {"member": "Si(GeH₃)₂F–GeH₃", "note": "Associative. Its record lists a doubt.", "ωB97M-V": 64.8, "PBE0-D3(BJ)": 82.0, "r²SCAN-D4": 69.5, "LC-ωPBE-D3(BJ)": 96.9, "ωB97M-V in C-PCM": 61.4}, {"member": "Si(GeH₃)₃–GeH₃", "note": "Associative.", "ωB97M-V": 108.4, "PBE0-D3(BJ)": 119.4, "r²SCAN-D4": 110.8, "LC-ωPBE-D3(BJ)": 134.3, "ωB97M-V in C-PCM": 104.3}]}, {"quantity": "the path's highest free energy above the separate reactants at 25 °C, in kJ/mol", "methods_and_checks": ["Each cluster is a free molecule, whose name gives the bond that breaks after a dash, or as atoms 1 and 2 of its SMILES, and one step's rate isn't a film's etch rate. The functionals' values are def2-TZVPD single points by PySCF 2.15.1, in SMD water unless another continuum is named, on B3LYP-D4's structures, which a learned potential proposed, and with B3LYP-D4's vibrations. Any CCSD(T) is Psi4 1.11's DLPNO, with MP2's correction to the basis limit and ωB97M-V's solvation. The separate reactants are the cluster alone, and the etchant with its waters, each at 1 mol/L but for water, which is pure. Every method's barrier is along the path whose top is the lowest found by ωB97M-V, though it may start from a minimum beside that path, and every method's highest free energy is on that same path, which needn't be the lowest by the other methods. These calculations missed their check against measurements. ωB97M-V's barriers are 13 kJ/mol (17%) off on average for molecules in water, and order 49 of 53 clearly different pairs rightly, but its differences are about as far off as the measured ones are large. Against films' etch rates it's 27 kJ/mol (30%) off for Si, Ge and their compounds, and 44 (54%) too low for metals' oxides. It orders only 24 of 35 clear pairs of films rightly, and wrongly makes nitride faster than silica in dilute HF, and Ge slower than Si in H₂O₂."], "members": [{"member": "SiF₃–GeH₃", "ωB97M-V": 33.6, "PBE0-D3(BJ)": 42.4, "r²SCAN-D4": 28.1, "LC-ωPBE-D3(BJ)": 62.7, "ωB97M-V in C-PCM": 37.6}, {"member": "Si(GeH₃)F₂–GeH₃", "ωB97M-V": 42.5, "PBE0-D3(BJ)": 52.4, "r²SCAN-D4": 36.7, "LC-ωPBE-D3(BJ)": 73.4}, {"member": "Si(GeH₃)₂F–GeH₃", "ωB97M-V": 64.8, "PBE0-D3(BJ)": 82.0, "r²SCAN-D4": 69.5, "LC-ωPBE-D3(BJ)": 96.9, "ωB97M-V in C-PCM": 61.4}, {"member": "Si(GeH₃)₃–GeH₃", "ωB97M-V": 108.4, "PBE0-D3(BJ)": 119.4, "r²SCAN-D4": 110.8, "LC-ωPBE-D3(BJ)": 134.3, "ωB97M-V in C-PCM": 104.3}]}]}